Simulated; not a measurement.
{"what": "One Ar atom of 25 eV hits β-Si₃N₄(0001) with 6.0 OH and 6.0 NH per nm², along the normal, as an ion from a plasma would", "aimed_at": "a point 0.1 Å from the highest Si atom", "series": "Other records change one of the energy, the projectile, the angle, the aim and the surface.", "method": "Born–Oppenheimer dynamics on r²SCAN forces from plane-wave PAW DFT in VASP, at a cutoff of 400 eV, with the PAW files Si_GW, N_GW_new, H_GW, O_GW_new and Ar_GW, the Γ point, Gaussian smearing of 0.08 eV and no dipole correction. Our script moved the atoms by velocity Verlet, with a varying time step. The slab was relaxed in r²SCAN, to forces of 0.04 eV/Å, and starts at rest, with no thermal or zero-point motion. The Ar arrives as a neutral atom with 25 eV far from the surface, and stands for an ion that has been neutralised on its way in. The atoms at the slab's back are on weak springs, with friction and a mass of at least 16 daltons, so that they take up the shock as a deep solid would. Atoms over 4.9 Å to the side of the first contact have a weaker friction, which takes up what would have spread sideways, unless the projectile has touched them or they're off their sites. Spin-polarised states are tried as atoms come loose. They're also tried every 70 steps while a bond is broken. If a trial's state is lower, and the atom or group that gains the moment is loose, that gets the difference back as motion, having been pulled back by too high a state. Otherwise the difference is lost. Whatever comes clear of the slab is taken out of the cell, and its energy is corrected for the rest of its way by calculating it and the slab apart. The run ends 60 fs after the last atom had 1 eV or was on its way out, or at a limit of time or steps. It goes on for up to 510 fs after the hardest collision while a halogen, or a projectile heavier than He, is driven in and most of the energy is potential, since it may then rebound. If a bond has changed, an atom other than H is over 2 Å from its place, or the slab has gained or lost an atom, it's then relaxed with its back held, which is a sudden quench.", "surface": "The slab was cut from the bulk crystal, with five atomic planes. Its lowest layers are held at the bulk's places, and their cut bonds are capped with H. Its top was annealed with the learned potential PET-MAD-S 1.6, and r²SCAN+rVV10 then chose among several forms. The crystal's own narrow channels run straight through the slab, to its held back. Its lowest empty level lies at its back. The cell is Si₄₅N₆₀O₉H₃₆, over 150 Å², and 8.3 Å thick. Here only 60 atoms count as its back, and the rest are free.", "known_errors": "This is one trajectory, and no yield or mean. The first collision changes smoothly with the aim and the energy, but what leaves and what damage stays can change wholly with a shift of a few tenths of an Å, as a real surface's vibrations would bring. The surface is undamaged, where one under a plasma is soon disordered. The electrons stay in their ground state, so an ion's neutralisation energy and any heating of the electrons are left out. Along the part of its path that lies no more than 1 Å outside the slab, Lindhard and Scharff's formula puts the projectile's loss to them at 0.5 eV (2% of its energy), which is only a rough guide for so slow an atom, and ignores the slab's gap, which should lessen it. The usual cells' sizes and frictions were tested with the learned potential NEP89 and a ZBL repulsion, on 780 impacts of Ar at 25 to 75 eV on 13 surfaces, against cells of about 800 to 1,500 atoms, which for the amorphous ones were wider but no deeper. The projectile's fate was the same in 97%, and the energy that it kept differed by a mean 0.4% of the impact's. Where either cell lost an atom off its top, both lost as many in about 70%. The counts of broken bonds differed by 28% of their mean. This sort of impact hasn't been checked against measurements.", "doubts": ["Some of these results are doubtful; see the notes after them."], "depths": "Depths count down from the host's top, which is the highest atom of its own elements in the slab at rest, outside any loose molecule, and are negative above that. Bonds are judged by distance.", "first_atoms_near_the_line_of_flight_in_r²SCAN": [{"atom": "O", "depth_Å": -1.19, "off_the_line_by_Å": 0.96, "bonded_to": "1 Si and 1 H", "its_shortest_bond_Å": 0.98, "Bader_charge_e": -1.5}, {"atom": "H", "depth_Å": -1.09, "off_the_line_by_Å": 1.84, "bonded_to": "1 O", "its_shortest_bond_Å": 0.98, "Bader_charge_e": 0.69}, {"atom": "Si", "depth_Å": 0.13, "off_the_line_by_Å": 0.1, "bonded_to": "3 N and 1 O", "its_shortest_bond_Å": 1.63, "Bader_charge_e": 3.11}, {"atom": "N", "depth_Å": 0.0, "off_the_line_by_Å": 1.65, "bonded_to": "3 Si", "its_shortest_bond_Å": 1.72, "Bader_charge_e": -2.3}], "outcome_in_r²SCAN": "The Ar is reflected, and keeps 4.60 eV (18.4% of its energy). Nothing else leaves within 204 fs. No bond is left broken or new.", "the_trajectory_in_r²SCAN": {"fs": 204, "steps": 248, "the_projectile's_greatest_depth_Å": -1.21, "its_closest_approaches_Å": {"H": 1.7, "N": 2.07, "O": 1.75, "Si": 1.77}, "what_came_clear": [{"what": "Ar", "through": "the top", "clear_after_fs": 134, "kinetic_energy_far_away_eV": 4.6, "degrees_from_the_normal": 15, "turned_by_degrees": 165, "cost_of_the_rest_of_its_way_when_taken_out_eV": 0.02}], "greatest_kinetic_energy_of_one_of_the_slab's_atoms_eV": {"Si": {"in_the_trajectory": 2.24, "from_a_head-on_collision_of_two_free_atoms": 24.24}, "N": {"in_the_trajectory": 1.23, "from_a_head-on_collision_of_two_free_atoms": 19.22}, "H": {"in_the_trajectory": 1.41, "from_a_head-on_collision_of_two_free_atoms": 2.4}, "O": {"in_the_trajectory": 7.26, "from_a_head-on_collision_of_two_free_atoms": 20.42}}, "where_the_energy_is_at_the_end_eV": {"the_motion_of_all_that_left": 4.6, "the_motion_of_all_that_stayed": 5.28, "potential_energy": 6.7, "taken_up_by_friction": 8.98, "lost_by_the_total's_error": -0.56}, "some_steps": {"columns": ["fs", "the projectile's depth, Å", "its kinetic energy, eV", "its nearest atom, Å", "the slab's kinetic energy, eV", "the potential energy, eV"], "rows": [[1.2, -4.36, 25.01, "O 3.31", 0.0, -0.01], [7.1, -3.71, 24.85, "O 2.70", 0.0, 0.14], [13.0, -3.07, 23.48, "O 2.13", 0.06, 1.43], [19.1, -2.46, 17.82, "O 1.76", 1.6, 5.57], [20.3, -2.34, 16.28, "O 1.75", 2.57, 6.16], [27.1, -1.82, 10.77, "Si 2.03", 8.1, 6.08], [38.8, -1.28, 2.86, "Si 1.81", 7.43, 14.74], [61.3, -1.44, 1.8, "H 1.97", 7.57, 15.45], [79.3, -2.04, 3.14, "H 1.70", 8.8, 11.93], [94.2, -2.65, 4.09, "H 1.94", 8.17, 10.66], [107.4, -3.23, 4.55, "H 2.02", 9.32, 8.21], [120.9, -3.85, 4.63, "H 2.89", 8.12, 8.59], [161.0, null, null, null, 6.0, 8.35], [201.1, null, null, null, 5.42, 6.68]]}}, "the_hardest_collision": {"about": "The step with the greatest force on the projectile, before anything had left. Its potential energy counts from the slab at rest and the projectile far away, and is a single point in each method on r²SCAN's structures.", "fs": 20.3, "depth_Å": -2.34, "nearest_atom": "O", "distance_Å": 1.75, "r²SCAN_force_eV_per_Å": 19.0, "the_projectile's_kinetic_energy_eV": 16.28, "potential_energy_eV": {"r²SCAN": 6.16, "r²SCAN+rVV10": 6.02, "PBEsol": 5.75, "RPBE": 6.52}, "the_methods'_spread": "0.77 eV, which is 3% of the impact's energy"}, "starting_structure": {"about": "36 atoms at and beneath the first contact, relaxed in r²SCAN. All places are in Cartesian Å, with x and y from the aim, and z from the host's top. The line of flight crosses x = y = 0 at z = -0.13.", "cell": [[-6.579, 11.395, 0.0], [-13.158, 0.0, 0.0], [0.0, 0.0, 22.3]], "r²SCAN_gap_on_these_k-points_eV": 4.85, "atoms": ["O -1.45 2.88 1.19", "O 0.42 -0.86 1.19", "O 2.72 2.63 1.18", "O -3.86 -1.17 1.19", "H 0.24 -1.82 1.09", "H -2.94 -0.84 1.09", "H -2.19 3.51 1.10", "H 4.39 -0.29 1.09", "H -2.10 0.88 0.49", "H 2.47 -0.43 0.49", "H 1.32 -3.41 0.49", "H 1.32 4.19 0.49", "N 0.56 1.55 0.00", "Si -0.09 -0.03 -0.13", "Si 2.26 1.77 -0.13", "Si -0.48 2.91 -0.12", "N -1.80 0.16 -0.17", "N 2.95 0.19 -0.17", "N 0.54 4.29 -0.17", "N 0.54 -3.31 -0.17", "N 2.76 -2.25 -1.47", "N -3.82 1.55 -1.47", "Si 1.04 -2.44 -1.58", "Si -2.80 0.15 -1.58", "Si 3.45 -0.66 -1.58", "N 0.31 -0.87 -1.59", "N -1.41 2.98 -1.59", "N 2.79 2.54 -1.59", "N -3.79 -1.26 -1.59", "N 0.56 1.55 -3.02", "Si -0.12 -0.04 -3.05", "N -1.85 0.14 -3.04", "Si 2.28 1.75 -3.05", "Si -0.47 2.94 -3.05", "N 2.99 0.16 -3.04", "N 0.56 -3.26 -3.04"]}, "notes_on_the_results": {"doubts": ["The total energy rose by up to 0.56 eV (2% of the impact's energy)."]}, "run_times": ["r²SCAN relaxation in VASP (150 atoms): 585 s on 32 vCPUs (AMD EPYC).", "single points of a free atom or molecule in VASP, in several spin states (r²SCAN) (1 atoms): 32 s on 16 vCPUs (AMD EPYC).", "a leg of a r²SCAN trajectory in VASP, 2 runs (151 atoms): 2,562 to 7,272 s each on 32 vCPUs (AMD EPYC).", "single points in VASP (r²SCAN, r²SCAN+rVV10, PBEsol, RPBE), 2 runs (150 to 151 atoms): 335 to 350 s each on 32 vCPUs (AMD EPYC).", "single points of a free atom or molecule in VASP, in several spin states (r²SCAN, r²SCAN+rVV10, PBEsol, RPBE) (1 atoms): 54 s on 16 vCPUs (AMD EPYC).", "r²SCAN single point in VASP, with Bader's charges by critic2 (150 atoms): 212 s on 32 vCPUs (Intel Xeon)."]}